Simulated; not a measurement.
{"series": "Interstitials at the coherent twin boundary on (1 1 1) in diamond-cubic C", "what_changes": "the guest", "about": "These values are gathered from the members' own records, and the series may have further members that aren't given here. A pair of members is compared in the methods that have both. The methods disagree on it if two put it in opposite orders, each by more than any stated margin, and it's otherwise too close to tell if one is within that margin. Signs are counted likewise. A percentage is null where the mean size is within the margin. Agreement between methods doesn't show that they're right.", "quantities": [{"quantity": "the segregation energy on the lowest site found in the fault's own layers, in eV", "methods_and_checks": ["Each energy is against a site far from the fault, and is negative where the fault binds the guest. r²SCAN relaxed a member in our DFT code, with plane waves and PAW, and any other functional is a single point on that structure, scaled to its own volume but for HSE06 and TASK. No segregation energy has been checked against a measurement."], "members": [{"member": "interstitial H, at a charge of +1", "r2SCAN": -0.255, "HSE06": -0.222, "PBEsol": -0.234}, {"member": "interstitial He, neutral", "r2SCAN": -1.464, "HSE06": -1.436, "PBEsol": -1.396}, {"member": "interstitial Li, at a charge of +1", "note": "r²SCAN in VASP gave no result, as its run crashed, or ran out of time or memory.", "r2SCAN": -0.969, "HSE06": -0.953, "PBEsol": -0.944}, {"member": "interstitial Na, at a charge of +1", "r2SCAN": -3.078, "HSE06": -3.059, "PBEsol": -2.993}, {"member": "interstitial Cu, at a charge of +1", "r2SCAN": -1.151, "HSE06": -1.259, "PBEsol": -1.123}], "agreement": {"margin": 0.01, "all methods": {"on_each_member's_sign": {"agree": 5, "disagree": 0}, "on_each_pair's_order": {"agree": 10, "disagree": 0}}, "HSE06 against r2SCAN": {"on_each_member's_sign": {"agree": 5, "disagree": 0}, "on_each_pair's_order": {"agree": 10, "disagree": 0}, "mean_difference": -0.0024, "mean_absolute_difference_as_percent_of_the_mean_size": 2.9, "mean_absolute_difference_in_changes_between_members_as_percent_of_their_mean_size": 4.8}, "PBEsol against r2SCAN": {"on_each_member's_sign": {"agree": 5, "disagree": 0}, "on_each_pair's_order": {"agree": 10, "disagree": 0}, "mean_difference": 0.0454, "mean_absolute_difference_as_percent_of_the_mean_size": 3.3, "mean_absolute_difference_in_changes_between_members_as_percent_of_their_mean_size": 2.8}}}]}